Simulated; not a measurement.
{"material": "Pm-3m ThRh₃(100) on I4/mmm Ca₄Sb₂O(001)", "family": "metals on semiconductors and insulators", "design": {"substrate": "Ca4Sb2O", "film": "ThRh3", "fit": 1}, "method": "One abrupt interface between two stoichiometric slabs in vacuum, at 0 K, with the film strained to the substrate. Indices are on the axes of each space group's standard setting. Each crystal was relaxed beforehand in r²SCAN+rVV10 in VASP. The learned potential PET-MAD ranked its faces and endings, and with D3 chose the arrangement, and but for magnetic metals and some other magnets set the film's thinning and inner displacements and each slab's far face, which DFT holds as they are. r²SCAN+rVV10 in our DFT code (PAW, 480 eV, dipole correction) relaxed up to 6 Å on each side of the interface, and the same atoms of each slab alone, for up to three pairs of endings. The values are those of the pair with the highest work of separation less the cost of its two cuts, which is the potential's less what the bare slabs gain in DFT. Band edges are those of the unstrained bulk crystals in HSE06, plus any spin–orbit shift from r²SCAN in VASP, lined up by the atoms' potentials in each slab's middle, and followed to the interface along any field there.", "check_against_measurements": {"summary": "The barriers were compared with published measurements on 249 pairs, whatever face was measured and with a pair's two barriers related by its measured gap, and were 0.45 eV off for electrons and 0.53 for holes (root mean square), with the largest misses on wide gaps. Their differences between two substrates under one metal beat predicting none, though for electrons only narrowly without the gaps of over 5 eV, but those between two metals on one substrate didn't: they were 0.44 eV off against 0.38, though 70% of those measured at 0.2 eV or more had the right sign. The works were compared with those of 62 pairs, mostly from liquid drops on ceramics or glass and then raised by 28% (the median by which the solid metals' calculated surface energies exceed their liquids' measured surface tensions), and were 0.76 J/m² too high on average, most of all on nitrides, SiC and diamond, and their differences were worse than predicting none (1.04 against 0.54 J/m²). The dipole is unchecked. Where two metals' barriers were calculated to differ by 0.65 eV or more, the measured difference was typically a third of that, so a ranking of metals is the calculation's, and may not hold in real contacts. The 25 electron barriers that were calculated at 0.6 eV or less, with 1.5 eV or more for holes, were 0.5 eV too low on average. About a fifth of the library was added after this comparison: most of its magnets, ordered alloys and semimetals, every crystal of over 24 atoms, and those with Pr, Nd or a noble gas. Eleven electron barriers with those metals, seven of them Cr's, were then 0.77 eV off, or 0.43 without Cr on BN, which was 2.2 eV too low. Three more were stopped unfinished.", "properties": {"electron barrier": {"bar": "missed, with an error in a change of substrate of 0.63 eV, against a bar of 0.40 and 1.31 for predicting no change", "least_change_taken_as_resolved": "0.65 eV"}, "hole barrier": {"bar": "missed, with an error in a change of substrate of 0.80 eV, against a bar of 0.40 and 1.71 for predicting no change", "least_change_taken_as_resolved": "0.8 eV"}}, "failed": {"a barrier's change between two metals on one substrate": "an error of 0.44 eV, against a bar of 0.40 and 0.38 for predicting no change", "work of separation": "an error in a change of 1.04 J/m², against a bar of 0.45 and 0.54 for predicting no change"}}, "known_limit": "Against measurements of liquid metals on crystals with a gap, this method's works of separation did worse than predicting no change. They are those of ideal, clean faces, and can be many times the measured ones, above all on diamond, SiC and nitrides. Our DFT code often warns that a k-mesh, which is shifted off Γ, lacks the crystal's symmetry. For 107 bulk crystals with that warning, the HSE06 gaps were within 0.1 eV of VASP's. Its effect on the slabs is untested.", "warnings": ["Nothing tests how far the two crystals would react in time, or whether this interface could be grown. Other faces, endings or oxygen contents can give very different values."], "caution": "Some of these results are doubtful; see the notes after them.", "substrate": {"formula": "Ca4Sb2O", "space_group": "I4/mmm", "lattice_lengths_A": [4.679, 4.679, 16.253], "face": "(001)", "cells_in_the_ending": 1, "outer_planes_before_relaxing": "Ca, Sb at 0.4 Å, Ca₂O at 2.7 Å", "on_the_relaxed_bare_face": "each element's outermost atom lies at a depth of 0.0 Å for Ca, 0.2 Å for Sb and 2.5 Å for O", "hse06_gap_eV": 1.36, "r2scan_rvv10_gap_without_spin_orbit_coupling_eV": 1.24, "spin_orbit_coupling_included": true, "bare_ionisation_energy_eV": 4.02, "bare_electron_affinity_eV": 2.66}, "film": {"formula": "ThRh3", "space_group": "Pm-3m", "lattice_lengths_A": [4.095, 4.095, 4.095], "face": "(100)", "cells_in_the_ending": 1, "outer_planes_before_relaxing": "Rh₂, ThRh at 2.0 Å", "on_the_relaxed_bare_face": "each element's outermost atom lies at a depth of 0.0 Å for Rh and 1.9 Å for Th", "note": "The lattice lengths are the unstrained crystal's, and the bare levels the strained film's.", "bare_work_function_eV": 4.72}, "fit": "5 cells of ThRh₃(100) on 4 of Ca₄Sb₂O(001), with [02-1] along [010], in 87.6 Å² and 144 atoms; the film is strained by +2.2% and +2.2% in the plane and −2.1% along its normal", "values": {"electron_barrier_eV": 0.29, "hole_barrier_eV": 1.08, "work_of_separation_J_per_m2": 2.21, "shortest_distance_across_A": 2.58, "interface_dipole_eV": 1.78}, "standard_errors": {}, "definitions": {"electron_barrier_eV": "The substrate's conduction edge less the Fermi level.", "hole_barrier_eV": "The Fermi level less the substrate's valence edge.", "work_of_separation_J_per_m2": "The energy to part the interface into two relaxed slabs, with the film still strained.", "shortest_distance_across_A": "The shortest distance between an atom of the substrate and one of the film.", "interface_dipole_eV": "How far joining raises the film's levels against the substrate's, from where a common vacuum level puts them."}, "search": ["the learned potential PET-MAD, with D3's dispersion, relaxed 32 placings of 2 pairs of endings, and has a work of separation of 2.45 J/m² for this one", "Ca₄Sb₂O ends, before relaxing and in one cell of its face, in Ca, Sb at 0.4 Å, Ca₂O at 2.7 Å", "ThRh₃ ends, before relaxing and in one cell of its face, in Rh₂, ThRh at 2.0 Å"], "other_endings": ["in the same DFT with ThRh₃ ending in ThRh, Rh₂ at 2.0 Å, which ranks 1.08 J/m² behind: electron barrier 0.08 eV, hole barrier 1.28 eV, dipole +0.76 eV and work of separation 1.15 J/m², with a bare work function of 3.50 eV for ThRh₃ and Rh–Sb nearest across (its joined cell's furthest atom, of Rh, moved 0.69 Å; less sure, for charge in r²SCAN's own bands)"], "bonding": "shortest distance across 2.58 Å (Rh–Sb, the film's atom first); contacts within 1.17 times their covalent radii and 0.7 Å of both atoms' shortest: Rh–Sb 14.8 per nm² at 2.58–3.21 Å, Rh–Ca 17.1 per nm² at 2.65–3.27 Å", "structure": {"cell_A": [[9.358, 0.0, 0.0], [0.0, 9.358, 0.0], [0.0, 0.0, 48.0]], "symbols": "Ca Sb Ca Ca O Sb Ca Ca Sb Ca Ca O Sb Ca Ca Sb Ca Ca O Sb Ca Ca Sb Ca Ca O Sb Ca Ca Sb Ca Ca O Sb Ca Ca Sb Ca Ca O Sb Ca Ca Sb Ca Ca O Sb Ca Ca Sb Ca Ca O Sb Ca Ca Sb Ca Ca O Sb Ca Ca Sb Ca Ca O Sb Ca Ca Sb Ca Ca O Sb Ca Ca Sb Ca Ca O Sb Ca Th Rh Rh Rh Th Rh Rh Rh Th Rh Rh Rh Th Rh Rh Rh Th Rh Rh Rh Th Rh Rh Rh Th Rh Rh Rh Th Rh Rh Rh Th Rh Rh Rh Th Rh Rh Rh Th Rh Rh Rh Th Rh Rh Rh Th Rh Rh Rh Th Rh Rh Rh Th Rh Rh Rh", "substrate_atoms": 84, "positions_from_the_learned_potential_A": [[0.0, 9.36, 7.43], [2.34, 2.34, 7.67], [2.34, 4.68, 9.95], [4.68, 2.34, 9.96], [4.68, 4.68, 9.9], [2.34, 2.34, 12.22], [4.68, 4.68, 12.64], [2.34, 2.34, 15.4], [4.68, 4.68, 15.82], [4.68, 2.34, 18.08], [2.34, 4.68, 18.08], [2.34, 2.34, 18.08], [4.68, 4.68, 20.35], [2.34, 2.34, 20.77], [0.0, 0.0, 23.52], [2.34, 2.34, 23.95], [2.3, 9.34, 26.18], [0.01, 2.32, 26.17], [9.31, 9.35, 26.17], [2.46, 2.3, 28.33], [4.71, 5.04, 28.74], [0.0, 4.68, 7.43], [2.34, 7.02, 7.67], [2.34, 9.35, 9.95], [4.68, 7.02, 9.96], [4.68, 9.36, 9.9], [2.34, 7.02, 12.22], [4.68, 9.36, 12.64], [2.34, 7.02, 15.4], [4.68, 9.36, 15.82], [4.68, 7.02, 18.08], [2.34, 9.36, 18.08], [2.34, 7.02, 18.08], [4.68, 9.36, 20.35], [2.34, 7.02, 20.77], [0.0, 4.68, 23.52], [2.34, 7.02, 23.95], [2.36, 4.68, 26.15], [0.03, 6.99, 26.21], [0.04, 4.65, 26.16], [2.17, 7.16, 28.88], [4.58, 0.04, 28.62], [4.68, 9.36, 7.43], [7.02, 2.34, 7.67], [7.02, 4.68, 9.95], [0.0, 2.34, 9.96], [9.36, 4.68, 9.9], [7.02, 2.34, 12.22], [9.36, 4.68, 12.64], [7.02, 2.34, 15.4], [9.36, 4.68, 15.82], [9.36, 2.34, 18.08], [7.02, 4.68, 18.08], [7.02, 2.34, 18.08], [9.36, 4.68, 20.35], [7.02, 2.34, 20.77], [4.68, 0.0, 23.52], [7.02, 2.34, 23.95], [7.0, 9.35, 26.12], [4.69, 2.38, 26.18], [4.66, 9.35, 26.13], [6.84, 2.46, 28.64], [0.27, 4.43, 28.8], [4.68, 4.68, 7.43], [7.02, 7.02, 7.67], [7.02, 9.35, 9.95], [0.0, 7.02, 9.96], [9.36, 9.36, 9.9], [7.02, 7.02, 12.22], [9.36, 9.36, 12.64], [7.02, 7.02, 15.4], [9.36, 9.36, 15.82], [9.36, 7.02, 18.08], [7.02, 9.36, 18.08], [7.02, 7.02, 18.08], [9.36, 9.36, 20.35], [7.02, 7.02, 20.77], [4.68, 4.68, 23.52], [7.02, 7.02, 23.95], [7.05, 4.65, 26.2], [4.7, 7.03, 26.09], [4.68, 4.73, 26.13], [7.13, 6.89, 28.32], [8.99, 9.32, 28.74], [2.99, 0.64, 40.57], [2.05, 7.19, 40.4], [3.91, 8.13, 38.6], [1.11, 9.06, 38.6], [2.98, 0.64, 36.57], [2.05, 7.19, 36.56], [3.87, 8.07, 34.59], [1.16, 9.02, 34.59], [3.23, 0.62, 32.49], [1.99, 7.17, 32.58], [4.02, 7.84, 30.71], [1.43, 9.19, 30.67], [4.86, 6.26, 40.57], [3.92, 3.44, 40.4], [5.78, 4.38, 38.6], [2.99, 5.32, 38.6], [4.85, 6.26, 36.57], [3.92, 3.45, 36.56], [5.78, 4.37, 34.55], [2.93, 5.33, 34.59], [4.79, 6.02, 32.52], [3.78, 3.44, 32.67], [7.24, 4.67, 30.17], [2.71, 5.13, 30.6], [8.6, 8.13, 40.57], [7.66, 5.31, 40.4], [0.17, 6.26, 38.6], [6.73, 7.19, 38.6], [8.6, 8.13, 36.57], [7.66, 5.32, 36.56], [0.17, 6.29, 34.6], [6.74, 7.16, 34.62], [8.66, 8.34, 32.5], [7.65, 5.47, 32.67], [9.35, 6.59, 30.51], [6.67, 7.3, 30.79], [1.11, 4.39, 40.57], [0.18, 1.57, 40.4], [2.04, 2.51, 38.6], [8.6, 3.45, 38.6], [1.11, 4.39, 36.57], [0.17, 1.58, 36.56], [2.08, 2.53, 34.61], [8.56, 3.47, 34.55], [0.89, 4.49, 32.52], [0.31, 1.59, 32.86], [1.93, 2.52, 30.82], [8.7, 2.11, 30.53], [6.73, 2.52, 40.57], [5.79, 9.06, 40.4], [7.66, 0.64, 38.6], [4.86, 1.58, 38.6], [6.72, 2.51, 36.57], [5.79, 9.06, 36.56], [7.66, 0.67, 34.56], [4.87, 1.59, 34.56], [6.69, 2.61, 32.46], [5.79, 8.92, 32.86], [6.37, 0.59, 30.57], [4.54, 2.76, 30.18]], "relaxed_positions_A": [[0.0, 9.36, 7.43], [2.34, 2.34, 7.67], [2.34, 4.68, 9.95], [4.68, 2.34, 9.96], [4.68, 4.68, 9.9], [2.34, 2.34, 12.22], [4.68, 4.68, 12.64], [2.34, 2.34, 15.4], [4.68, 4.68, 15.82], [4.68, 2.34, 18.08], [2.34, 4.68, 18.08], [2.34, 2.34, 18.08], [4.68, 4.68, 20.35], [2.34, 2.34, 20.77], [0.0, 0.0, 23.52], [2.34, 2.34, 23.95], [2.3, 9.35, 26.2], [0.0, 2.33, 26.18], [9.32, 9.36, 26.14], [2.48, 2.36, 28.33], [4.71, 5.05, 28.76], [0.0, 4.68, 7.43], [2.34, 7.02, 7.67], [2.34, 9.35, 9.95], [4.68, 7.02, 9.96], [4.68, 9.36, 9.9], [2.34, 7.02, 12.22], [4.68, 9.36, 12.64], [2.34, 7.02, 15.4], [4.68, 9.36, 15.82], [4.68, 7.02, 18.08], [2.34, 9.36, 18.08], [2.34, 7.02, 18.08], [4.68, 9.36, 20.35], [2.34, 7.02, 20.77], [0.0, 4.68, 23.52], [2.34, 7.02, 23.95], [2.35, 4.69, 26.15], [0.02, 6.99, 26.21], [0.03, 4.65, 26.1], [2.17, 7.15, 28.84], [4.56, 0.08, 28.63], [4.68, 9.36, 7.43], [7.02, 2.34, 7.67], [7.02, 4.68, 9.95], [0.0, 2.34, 9.96], [9.36, 4.68, 9.9], [7.02, 2.34, 12.22], [9.36, 4.68, 12.64], [7.02, 2.34, 15.4], [9.36, 4.68, 15.82], [9.36, 2.34, 18.08], [7.02, 4.68, 18.08], [7.02, 2.34, 18.08], [9.36, 4.68, 20.35], [7.02, 2.34, 20.77], [4.68, 0.0, 23.52], [7.02, 2.34, 23.95], [6.99, 9.36, 26.13], [4.69, 2.38, 26.17], [4.66, 9.36, 26.1], [6.87, 2.44, 28.64], [0.25, 4.42, 28.85], [4.68, 4.68, 7.43], [7.02, 7.02, 7.67], [7.02, 9.35, 9.95], [0.0, 7.02, 9.96], [9.36, 9.36, 9.9], [7.02, 7.02, 12.22], [9.36, 9.36, 12.64], [7.02, 7.02, 15.4], [9.36, 9.36, 15.82], [9.36, 7.02, 18.08], [7.02, 9.36, 18.08], [7.02, 7.02, 18.08], [9.36, 9.36, 20.35], [7.02, 7.02, 20.77], [4.68, 4.68, 23.52], [7.02, 7.02, 23.95], [7.04, 4.65, 26.19], [4.69, 7.03, 26.11], [4.68, 4.72, 26.07], [7.08, 6.9, 28.32], [8.99, 9.28, 28.75], [2.98, 0.64, 40.59], [2.04, 7.18, 40.42], [3.91, 8.13, 38.62], [1.11, 9.06, 38.62], [2.98, 0.64, 36.59], [2.04, 7.19, 36.58], [3.87, 8.07, 34.62], [1.16, 9.03, 34.62], [3.21, 0.61, 32.54], [2.01, 7.18, 32.64], [4.04, 7.84, 30.74], [1.43, 9.18, 30.69], [4.85, 6.26, 40.59], [3.92, 3.44, 40.42], [5.78, 4.38, 38.62], [2.98, 5.32, 38.62], [4.85, 6.25, 36.59], [3.91, 3.45, 36.58], [5.78, 4.34, 34.56], [2.93, 5.32, 34.61], [4.78, 6.03, 32.56], [3.78, 3.42, 32.73], [7.25, 4.64, 30.25], [2.72, 5.14, 30.64], [8.6, 8.13, 40.59], [7.66, 5.31, 40.42], [0.17, 6.25, 38.62], [6.72, 7.19, 38.62], [8.59, 8.13, 36.59], [7.66, 5.32, 36.58], [0.17, 6.29, 34.62], [6.74, 7.16, 34.64], [8.66, 8.33, 32.54], [7.62, 5.46, 32.73], [9.38, 6.58, 30.55], [6.71, 7.28, 30.84], [1.11, 4.38, 40.59], [0.17, 1.57, 40.42], [2.04, 2.51, 38.62], [8.6, 3.44, 38.62], [1.11, 4.38, 36.59], [0.17, 1.58, 36.58], [2.09, 2.53, 34.63], [8.54, 3.47, 34.55], [0.89, 4.49, 32.55], [0.34, 1.6, 32.9], [1.95, 2.5, 30.86], [8.73, 2.03, 30.54], [6.72, 2.51, 40.59], [5.79, 9.05, 40.42], [7.65, 0.64, 38.62], [4.85, 1.57, 38.62], [6.72, 2.51, 36.59], [5.79, 9.06, 36.58], [7.66, 0.68, 34.57], [4.89, 1.59, 34.57], [6.7, 2.57, 32.43], [5.79, 8.89, 32.89], [6.34, 0.54, 30.57], [4.59, 2.84, 30.27]], "largest_force_eV_per_A": 0.072}, "notes_on_the_results": {"warnings": ["The joined cell has rearranged, moving an atom of Rh in ThRh₃ by 1.5 Å, and another search could end elsewhere."]}, "run_times": ["structure search with the learned potential PET-MAD and D3 (144 atoms): 183 s on 16 vCPUs (Intel Xeon).", "r²SCAN+rVV10 potentials and edges of a bulk crystal in our DFT code (7 atoms): 9 s on 16 vCPUs (AMD EPYC).", "HSE06 band edges of a bulk crystal in our DFT code (7 atoms): 9 s on 16 vCPUs (AMD EPYC).", "r²SCAN+rVV10 relaxation of a slab in our DFT code, 5 runs (60 to 144 atoms): 27 to 1,133 s each on 16 vCPUs (AMD EPYC, Intel Xeon).", "r²SCAN+rVV10 single point of a slab in our DFT code, 2 runs (144 atoms): 302 to 460 s each on 60 vCPUs (Intel Xeon).", "r²SCAN+rVV10 single point of a slab in our DFT code, 3 runs (60 to 84 atoms): 55 to 183 s each on 16 vCPUs (AMD EPYC, Intel Xeon)."]}